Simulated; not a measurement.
{"formula": "CaIr2AlSi", "space_group": "P4/nmm", "property": "orbital make-up of the electronic states", "method": {"name": "r²SCAN, with Löwdin's projections of the states", "program": "our DFT code", "known_error": "In our tests on 61 crystals, our DFT code and VASP agreed within 0.05 eV on a centre and 1 point on a share nine times in ten, but another choice of orbitals often changes a share by 10 to 60% of itself, and typically moves a centre by 0.1 eV, or by 0.3 for an early metal's d and 0.7 for a metal's p."}, "notes": ["Our DFT code projects the states on free atoms' orbitals, made orthogonal by Löwdin's method, and our own script averages over energy, so counts and shares are approximate.", "A shell's centre is the mean energy of the middle 80% of its filled states, over all its element's atoms, and its marks are the means around their 10% and 90% points. Its count includes its share of the bonds, so a formally empty shell has one too.", "Energies are from the Fermi level, and states are counted down to −12 eV, or −17 for Al 3p and Si 3p. A shell may have gaps between its marks, so its centre is a mean and needn't be a level. Weight in a distant band can pull a mark far out, and the centre too.", "Densities of states are of both spins, and are converged to about 5%, except beside narrow peaks and in dips. Those at the Fermi level are averaged over about 0.1 eV, so beside a steep edge they take in its tail.", "The rest of the states lies in shells that aren't named, such as most elements' outer s, or in no orbital, as between the atoms. Most metals' empty p shells aren't projected on, so their neighbours' counts and shares take in part of that weight.", "The empty d shell of Ca is projected on for the shares, and not for the counts.", "The d shell of Ca is wide enough to take in part of the neighbours' states, so its weight at the Fermi level can be too high.", "These states are calculated without spin–orbit coupling, which would split Ir 5d."], "structure": {"origin_choice": 2, "cell": {"a": 4.099, "c": 10.237}, "sites": [["Ca", "2c", 0.25, 0.25, 0.2449], ["Ir", "2a", 0.75, 0.25, 0], ["Ir", "2c", 0.25, 0.25, 0.644], ["Al", "2b", 0.75, 0.25, 0.5], ["Si", "2c", 0.25, 0.25, 0.8784]], "relaxed_in": "r²SCAN", "starting_structure": "a guess, made by putting other elements into another crystal's structure, and relaxing or resizing it with learned potentials"}, "values": {"filled_shells": {"Ir 5d": {"electrons_per_atom": 8.3, "centre_eV": -3.19, "lower_mark_eV": -5.5, "upper_mark_eV": -1.6}, "Al 3p": {"electrons_per_atom": 2.1, "centre_eV": -3.9, "lower_mark_eV": -7.2, "upper_mark_eV": -0.8}, "Si 3p": {"electrons_per_atom": 2.9, "centre_eV": -4.4, "lower_mark_eV": -6.5, "upper_mark_eV": -1.3}}, "states_at_the_fermi_level_per_eV_per_atom": 0.3, "mean_states_per_eV_per_atom_in_ranges_from_the_fermi_level": {"−1.5 to 0 eV": 0.35, "−0.3 to 0 eV": 0.28, "0 to 0.3 eV": 0.34, "0 to 1.5 eV": 0.43}, "shares_at_the_fermi_level_percent": {"Ir 5d": 33, "Al 3p": 20, "Ca 3d": 14, "Si 3p": 12, "the rest": 21}, "states_at_the_fermi_level_per_eV_per_atom_of_its_element": {"Ca 3d": 0.21, "Ir 5d": 0.25, "Al 3p": 0.3, "Si 3p": 0.19}}, "ground_state": {"method": "r²SCAN", "program": "our DFT code", "energy_above_hull_meV_per_atom": 0, "magnetic_order": "none"}, "notes_on_the_results": {"notes": ["Within 1.5 eV of the Fermi level the density of states, per eV and atom and averaged over about 0.1 eV, is highest (0.71) at the lower end of that range. Within 1.5 eV of the Fermi level it is lowest (0.27) at −1.05 eV."]}, "run_times": {"this_property": ["Our DFT code, r²SCAN single point with density of states, 2 runs (10 atoms, 324 k-points, 1,792-point k-mesh for the density of states): 14 s each on 16 vCPUs (AMD EPYC).", "Of these, the runs added for the analysis of the shells (methods run: r²SCAN) used 3.7 vCPU-minutes.", "Of these, the runs added for the analysis of the Fermi level (methods run: r²SCAN) used 3.7 vCPU-minutes.", "A calculation may also rest on runs that weren't added for it."]}}